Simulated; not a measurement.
{"formula": "BaGa2O4", "space_group": "Cmc2_1", "property": "surface energy and band edges", "of": {"face": "(0 2 1)", "terminations": ["O, with 2 Ga at 0.59 Å beneath it as cut", "Ba3O4, with Ba at 0.18 Å beneath it as cut"]}, "method": {"name": "r²SCAN on a slab", "program": "dft"}, "notes": ["The cut breaks 15.2 Ba–O (2.73 to 3.24 Å) and 4.3 Ga–O (1.84 to 1.85 Å) bonds per nm², for the two new faces together.", "The slab's two sides differ, so its energy and stress are their means, and any pair of numbers is in the order of the terminations.", "The slab is bare and stoichiometric. A learned potential (PET-OMat) chose its cut.", "The remaining notes are on the crystal's structure and ground state.", "The gap in r²SCAN is typically 20 to 30% too narrow, by our tests."], "caution": "Some of these results are doubtful; see the notes after them.", "values": {"mean_surface_energy_J_per_m2": null, "ionisation_energy_eV": null, "electron_affinity_eV": null}, "structure": {"cell": {"a": 8.51, "b": 18.835, "c": 5.337}, "sites": [["Ba", "4a", 0, 0.1195, 0], ["Ba", "4a", 0, 0.37, 0.4643], ["Ga", "8b", 0.2042, 0.2102, 0.4728], ["Ga", "8b", 0.216, 0.0442, 0.4935], ["O", "4a", 0, 0.0525, 0.4845], ["O", "4a", 0, 0.2205, 0.3655], ["O", "8b", 0.2101, 0.3732, 0.8515], ["O", "8b", 0.2116, 0.2107, 0.818], ["O", "8b", 0.2243, 0.4635, 0.324]], "relaxed_in": "r²SCAN", "starting_structure": "a guess, made by putting other elements into another crystal's structure, and relaxing or resizing it with learned potentials", "slab": {"atoms": 140, "thickness_A": 23.2, "surface_cell": {"a": 8.51, "b": 11.63, "gamma": 68.5}}}, "ground_state": {"method": "r²SCAN", "program": "dft", "energy_above_hull_meV_per_atom": 0, "magnetic_order": "none"}, "notes_on_the_results": {"notes": ["As cut, the slab has an electric field inside, from a polar cut or from charge that passes between its sides, and it wasn't relaxed. Another termination of this face needn't have one. Such a field tilts a slab's levels, and makes its energy depend on its thickness. So its figures are unreliable, and none is given as a value."], "on_the_method": {"known_error": "None applies, since it gives no value."}}, "run_times": {"this_property": ["The learned potential PET-OMat, first guess at the structure, which DFT may not use (28 atoms): 7 s on 4 vCPUs (AMD EPYC).", "The learned potential PET-OMat, screening and relaxations of candidate slabs, 4 runs (at most 128 atoms): from 96 s (1 face) to 9.6 min (13 faces) on 16 vCPUs (Intel Xeon), summing to 17 min.", "r²SCAN relaxation in a fixed cell, 8 runs (6 k-points, cell with vacuum): from 24 s (56 atoms, 6 steps) to 3.1 min (112 atoms, 12 steps) on 16 vCPUs (Intel Xeon), summing to 9.0 min.", "r²SCAN single point, 15 runs (cell with vacuum): from 14 s (56 atoms, 6 k-points) to 3.3 min (140 atoms, 9 k-points) on 16 vCPUs (Intel Xeon), summing to 16 min.", "r²SCAN single point, 4 runs (28 atoms): from 32 s (36 k-points) to 41 s (40 k-points) on 4 vCPUs (Intel Xeon), summing to 2.5 min.", "r²SCAN single point with band energies, 4 runs (cell with vacuum): from 92 s (84 atoms, 8 k-points, bands at 18 k-points) to 4.0 min (112 atoms, 8 k-points, bands at 18 k-points) on 16 vCPUs (Intel Xeon), summing to 13 min.", "r²SCAN single point with band energies, 2 runs (28 atoms, bands at 1 k-point): 18 s (12 k-points) and 26 s (24 k-points) on 4 vCPUs (Intel Xeon).", "HSE06 single point with band energies (28 atoms, 12 k-points, bands at 3 k-points): 43 s on 16 vCPUs (Intel Xeon).", "HSE06 single point, 3 runs (cell with vacuum): from 1.9 min to 3.6 min (both of those: 56 atoms, 6 k-points) on 16 vCPUs (Intel Xeon), summing to 7.8 min.", "Together these used 17 vCPU-hours.", "These runs were for 6 cuts of its faces together."]}}